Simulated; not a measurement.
{"formula": "LiAt·H2O", "space_group": "Pmma", "property": "band gap", "method": {"name": "HSE06, without phonons or spin–orbit coupling, but for the values that name the coupling", "program": "dft", "known_error": "We have no test against measurement on compounds of Po or At, and in our tests on 56 of Tl, Pb or Bi, HSE06 without spin–orbit coupling missed the measured gap by 0.5 eV on average, and was usually too wide."}, "notes": ["The change that spin–orbit coupling makes to the gap is from HSE06 made self-consistent with it.", "In our tests on 16 gaps under 4 eV, HSE06 with the coupling was 0.2 eV narrower than measured on average, and it can be 1 eV narrower in an ionic crystal.", "Coordinates of k are in the reciprocal axes of the conventional cell.", "The remaining notes are on the crystal's structure and ground state.", "Nearly all the compounds of At from which the hull is built are copies of like elements' compounds, so a missing competing phase is likelier than usual.", "Spin–orbit coupling, left out unless a result names it, is strong in At. In our r²SCAN tests it raised four astatides' formation energies by 0.2 eV per At atom, lowered KAtF₄'s by as much, and narrowed the astatides' gaps by up to 0.9 eV."], "values": {"band_gap_eV": 3.49, "gap_type": "indirect", "valence_top_at": "zone-boundary point k = (0.5, 0.5, 0.5)", "conduction_bottom_at": "Γ", "least_direct_gap_eV": 3.75, "least_direct_gap_at": "Γ", "band_gap_with_spin_orbit_eV": 2.85, "least_direct_gap_with_spin_orbit_eV": 2.94}, "structure": {"cell": {"a": 6.39, "b": 4.431, "c": 5.748}, "sites": [["Li", "2a", 0, 0, 0], ["O", "2e", 0.25, 0, 0.2246], ["H", "4k", 0.25, 0.1727, 0.3305], ["At", "2f", 0.25, 0.5, 0.7372]], "relaxed_in": "r²SCAN+rVV10", "starting_structure": "a guess, made by putting other elements into another crystal's structure, with its cell estimated from like compounds, by learned potentials and a fit to DFT's volumes"}, "ground_state": {"method": "r²SCAN+rVV10", "program": "dft", "energy_above_hull_meV_per_atom": 0, "band_gap_eV": 3.11, "band_gap_with_spin_orbit_eV": 2.55, "magnetic_order": "none"}, "run_times": {"this_property": ["HSE06 single point with band energies, 2 runs (10 atoms): 10 s (36 k-points, bands at 1 k-point) and 18 s (54 k-points, bands at 4 k-points) on 16 vCPUs (Intel Xeon).", "HSE06+SOC single point with band energies (10 atoms, 36 k-points, bands at 1 k-point): 90 s on 16 vCPUs (Intel Xeon).", "Together these used 31 vCPU-minutes."]}}